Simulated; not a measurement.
{"formula": "FrCmCl4", "space_group": "P-1", "property": "effective masses", "method": {"name": "r²SCAN+rVV10 without spin–orbit coupling or phonons, as the bare bands' conductivity masses, averaged over each edge's carriers at 300 K", "program": "The DFT code and BoltzTraP2 26.3.1"}, "notes": ["A carrier's mass is the harmonic mean over directions.", "The distance to the next band is the least at one k-point, among the states within 0.1 eV of the edge.", "The moments are held in their order, which a real crystal may have lost at 300 K. Another order, even of nearly the same energy, can halve or double a heavy mass.", "Values are capped at 50 mₑ. A heavier mass is only rough, and the interpolation's noise can make it far too light.", "In reality an actinide's 5f bands are much changed by spin–orbit coupling and by correlation, which are left out, so the figures for any edge that is made of them are only a rough guide.", "Coordinates of k are in the reciprocal axes of the conventional cell.", "The remaining notes are on the crystal's structure and ground state.", "Nearly all the compounds of Cm and Fr from which the hull is built are copies of like elements' compounds, so a missing competing phase is likelier than usual.", "The gap of a halide in r²SCAN+rVV10 is typically 25 to 35% too narrow, by our tests.", "With spin–orbit coupling a gap in r²SCAN+rVV10 is usually too narrow, so it needn't be nearer the real one than the gap without.", "r²SCAN+rVV10 can choose the wrong magnetic order, or give one to a crystal that really has none."], "caution": "Some of these results are doubtful; see the notes after them.", "structure": {"cell": {"a": 6.49, "b": 6.951, "c": 8.561, "alpha": 90.1, "beta": 96.81, "gamma": 100.83}, "sites": [["Fr", "2i", 0.2464, 0.2787, 0.0493], ["Cm", "2i", 0.1882, 0.7967, 0.4474], ["Cl", "2i", 0.1001, -0.0033, 0.7041], ["Cl", "2i", 0.1233, 0.5138, 0.6819], ["Cl", "2i", 0.304, 0.7806, 0.1545], ["Cl", "2i", 0.4076, 0.2041, 0.4363]], "relaxed_in": "r²SCAN+rVV10", "starting_structure": "a guess, made by putting other elements into another crystal's structure, with its cell estimated from like compounds, by learned potentials and a fit to DFT's volumes"}, "values": {"electron_mass_mₑ": "over 50", "electron_masses_by_direction_mₑ": {"at 4° from [110]": "over 50", "at 8° from [1−10]": "over 50", "normal to the ab plane": "over 50"}, "electron_density_of_states_mass_mₑ": 23, "effective_density_of_conduction_states_at_300_K_per_cm3": 2.7e+21, "conduction_bottom_at": "zone-boundary point k = (0.5, −0.5, 0)", "distance_to_the_next_conduction_band_of_its_spin_eV": 0.04, "hole_mass_mₑ": 6.5, "hole_masses_by_direction_mₑ": {"at 8° from [110]": 3.6, "at 8° from [1−10]": 7.8, "at 8° from the normal to the ab plane": 20}, "hole_density_of_states_mass_mₑ": 7.6, "effective_density_of_valence_states_at_300_K_per_cm3": 5.2e+20, "valence_top_at": "zone-boundary point k = (0, 0, 0.5)", "distance_to_the_next_valence_band_of_its_spin_eV": 0.01}, "ground_state": {"method": "r²SCAN+rVV10", "program": "dft", "energy_above_hull_meV_per_atom": 10, "magnetic_order": "antiferromagnetic"}, "notes_on_the_results": {"notes": ["Electrons, whose edge lies at the zone-boundary point k = (0.5, −0.5, 0): 100 mₑ at 4° from [110], 170 at 8° from [1−10] and 2300 normal to the ab plane, with a harmonic mean of 180. Their density-of-states mass, with all bands and valleys, is 22.7 mₑ. At the edge's own wavevector, the next band of its spin lies 0.08 eV higher. Among the states within 0.1 eV of the edge, that vertical distance falls to about 0.04 eV.", "HSE06 puts the conduction bottom at zone-boundary point k = (0.5, 0, 0), so the electrons' masses may differ from these.", "HSE06 puts the valence top at Γ, so the holes' masses may differ from these."], "on_the_method": {"known_error": "We have no test on magnets or on bands as narrow as its electrons' and holes', whose masses depend strongly on the functional, and whose real carriers often hop as small polarons."}}, "run_times": {"this_property": ["r²SCAN+rVV10 single point with band energies, 6 runs (12 atoms, 120 k-points, spin-polarised): from 2.2 min (bands at 1 k-point) to 6.5 min (bands at 320 k-points) on 16 vCPUs (Intel Xeon), summing to 25 min.", "BoltzTraP2, band interpolation and Boltzmann transport (12 atoms, 30 bands, 467 irreducible k-points): 11 s on 4 vCPUs (AMD EPYC).", "Together these used 6.6 vCPU-hours."]}}